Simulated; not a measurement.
{"subject": "Diffusion of Pd in place of Ni, with one Ni vacancy, along the Σ5 (310)[001] symmetric tilt boundary of NiAl (CsCl type)", "series": ["Vacancies, alone or with a guest, diffusing along the Σ5 (310)[001] symmetric tilt boundary of NiAl (CsCl type), in which the moving element changes", "Diffusion of Pd in place of Ni, with one Ni vacancy, along grain boundaries of NiAl (CsCl type), in which the boundary changes"], "method": "Plane-wave PAW r²SCAN, at a cutoff of 480 eV, with no spin–orbit coupling, zero-point energy, tunnelling or entropy. The periodic cell has 168 sites and one defect, 8.6 Å from its images. Its size is fixed, as are the atoms at its second boundary, 13.1 Å away. The perfect crystal's cell has 128 sites, and meshes that are about as dense. A learned potential proposed the defect's forms and the hops between them, some of several atoms at once, within about 4.5 Å of the boundary. An optimiser of ours then relaxed on r²SCAN's forces the forms that might be lowest, and the forms and saddles of the lowest routes, aiming at 0.03 eV/Å, on 5 k-points and with a Gaussian smearing of 0.25 eV. Those runs had no spin. It passed by those of the host's hops that the potential, corrected by the case's DFT results, put about 0.3 eV or more under their route's top. Hops in which atoms pass from site to site in a ring round the cell, or that take an antisite about half its width from the rest of the defect, were left out. Each relaxed hop was traced from end to end, in steps that move no atom by more than about 1 Å, so a short one may have no points but its ends and its top. No frequencies were calculated. Each energy is a single point on 28 k-points, with a search for lower electronic states, extrapolated from a smearing of 0.15 eV. There the program solves a few k-points and interpolates to the rest, and the search's trials take a coarser mesh. The other methods are such single points on r²SCAN's deciding structures, on 28 k-points, scaled to their own volume of NiAl: PBEsol (360 eV, lengths × 0.9993) and RPBE (360 eV, lengths × 1.0186). Lengths, charges and moments are r²SCAN's. A route is a chain of hops that carries Pd on without end, at least partly along the named direction, and its migration barrier is its highest point over that defect's lowest form. A guest and its vacancy or extra atom travel together, within about half the cell's width, so routes on which they part are left out. Of the host's atoms only Ni was sent from site to site, so forms and routes with antisites weren't sought, though any that turned up count. They could raise or lower the barrier. Each migration barrier counts from the lowest state in its own cell, so where the boundary binds the mover it can have a higher one than the crystal and still carry more.", "known_errors": "In random cases without a gap, a second search, twice as hard and on another potential, changed the easiest direction's value by 0.03 eV on average (2% of the mean value), and by over 0.1 eV in 4 of 32, and the other direction's by 0.02 eV on average (1% of the mean value), and by over 0.1 eV in 3 of 32. In tests, mostly of metals' grain boundaries, a new search in a cell of about twice the area changed the easiest direction's value by 0.15 eV on average (8% of the mean value), and by over 0.1 eV in 7 of 12, and the other direction's by 0.13 eV on average (6% of the mean value), and by over 0.1 eV in 3 of 11. One ordered boundary or interface at 0 K isn't a real one, which is more disordered and has many routes. ", "lab_check": "Too few measurements could be compared to pass or fail our migration barriers in conducting compounds. The mean error of r²SCAN was 1.56 eV for 3 loosely measured activation energies of guests in films of TiN (205% of their size, with all of ours too high). Such measurements disagree widely, and a film may have open gaps between its grains.", "clean_boundary": {"method": "r²SCAN", "crystal": "CsCl type", "sigma": 5, "disorientation_deg": 36.87, "energy_J_m2": 1.22, "excess_volume_A": 0.39, "work_of_separation_J_m2": 3.52, "roomiest_hole_radius_A": 2.18, "roomiest_hole_radius_in_the_bulk_A": 1.6, "repeat_in_coincidence_cells": 1, "found_by": "A search of 664 trials on interatomic potentials, ranked by the learned PET-MAD, varied the grains' slide, the boundary's number of atoms and its repeat, at the crystal's composition. r²SCAN relaxed the lowest candidates, and this is the lowest of those that ended soundly, or the simplest that ties with it."}, "doubts": ["At the boundary a lone Ni vacancy's lowest route passes through antisites in r²SCAN. Those weren't sought systematically beside the guest, so the guest's barrier may be too high, and its values don't compare with that vacancy's.", "Some of these results are doubtful; see the notes after them."], "in_the_perfect_crystal": [{"defect": "Pd in place of Ni, with one Ni vacancy", "searched": {"PET-MAD": {"starts": 20, "forms": 4, "paths": 13}, "r²SCAN": {"forms": 4, "paths": 2}}, "forms": [{"form": "A", "Pd": {"neighbours_A": {"Al": [2.53, 2.53, 2.54, 2.54, 2.55, 2.55, 2.55, 2.55], "Ni": [2.85, 2.85, 2.85, 2.85, 2.86]}, "next_atom_beyond_those_A": 4.04, "Voronoi_volume_A3": 12.6, "from_the_nearest_Ni_site_A": 0.03, "Bader_charge_e": -2.57}, "emptiest_Ni_site_before_it_was_emptied": {"neighbours_A": {"Al": [2.48, 2.48, 2.48, 2.48, 2.48, 2.48, 2.48, 2.48], "Ni": [2.86, 2.86, 2.86, 2.86, 2.86, 2.86]}, "next_atom_beyond_those_A": 4.05, "Voronoi_volume_A3": 11.7}, "nearest_atom_to_that_site_now_A": 2.43, "Pd_to_that_A": 2.89, "over_the_lowest_form_eV": {"r²SCAN": 0.0}}, {"form": "B", "Pd": {"neighbours_A": {"Al": [2.54, 2.55, 2.55, 2.55, 2.55, 2.55, 2.56, 2.56], "Ni": [2.86, 2.86, 2.86, 2.86, 2.89, 2.89]}, "next_atom_beyond_those_A": 4.03, "Voronoi_volume_A3": 12.5, "from_the_nearest_Ni_site_A": 0.02, "Bader_charge_e": -2.29}, "emptiest_Ni_site_before_it_was_emptied": {"neighbours_A": {"Al": [2.48, 2.48, 2.48, 2.48, 2.48, 2.48, 2.48, 2.48], "Ni": [2.86, 2.86, 2.86, 2.86, 2.86, 2.86]}, "next_atom_beyond_those_A": 4.05, "Voronoi_volume_A3": 11.7}, "nearest_atom_to_that_site_now_A": 2.39, "Pd_to_that_A": 4.03, "over_the_lowest_form_eV": {"r²SCAN": 0.02}}], "main_hops": [{"hop": 1, "between_forms": ["A", "A"], "atoms_that_move_A": [["Pd", 2.92]], "Pd_at_the_top": {"neighbours_A": {"Al": [2.34, 2.34, 2.34, 2.35]}, "next_atom_beyond_those_A": 3.19, "Voronoi_volume_A3": 16.1}, "top_over_its_two_ends_eV": {"r²SCAN": [2.53, 2.53]}, "top_over_the_lowest_form_eV": {"r²SCAN": 2.53}}, {"hop": 2, "between_forms": ["A", "B"], "atoms_that_move_A": [["Ni", 2.96]], "Ni_at_the_top": {"neighbours_A": {"Al": [2.2, 2.24, 2.27, 2.32]}, "next_atom_beyond_those_A": 2.98, "Voronoi_volume_A3": 15.3}, "top_over_its_two_ends_eV": {"r²SCAN": [2.74, 2.72]}, "top_over_the_lowest_form_eV": {"r²SCAN": 2.74}}], "lowest_route_in_any_direction": {"hops_in_a_repeat": 5, "repeat_A": 2.86, "highest_hop": 2, "migration_barrier_eV": {"r²SCAN": 2.74, "PBEsol": 2.59, "RPBE": 2.33}}}], "at_the_boundary": [{"defect": "Pd in place of Ni, with one Ni vacancy", "searched": {"PET-MAD": {"starts": 91, "forms": 113, "paths": 388}, "r²SCAN": {"forms": 20, "paths": 12, "further_tops_looked_at": 4}}, "forms": [{"form": "A", "Pd": {"height_A": 0.02, "neighbours_A": {"Al": [2.61, 2.61, 2.73, 2.73, 2.75, 2.75], "Ni": [2.72]}, "next_atom_beyond_those_A": 3.11, "Voronoi_volume_A3": 16.6, "from_the_nearest_Ni_site_A": 1.19}, "emptiest_Ni_site_before_it_was_emptied": {"height_A": 1.18, "neighbours_A": {"Ni": [2.36, 2.74, 2.75, 2.86, 2.86], "Al": [2.41, 2.41, 2.44, 2.44, 2.59, 2.59]}, "next_atom_beyond_those_A": 3.1, "Voronoi_volume_A3": 12.6}, "nearest_atom_to_that_site_now_A": 1.24, "Pd_to_that_A": 1.24, "over_the_lowest_form_eV": {"r²SCAN": 0.0}}, {"form": "B", "Pd": {"height_A": 1.1, "neighbours_A": {"Ni": [2.43, 2.82, 2.85, 2.87, 2.89, 2.96], "Al": [2.49, 2.49, 2.5, 2.51, 2.71, 2.71]}, "next_atom_beyond_those_A": 3.58, "Voronoi_volume_A3": 13.7, "from_the_nearest_Ni_site_A": 0.15}, "emptiest_Ni_site_before_it_was_emptied": {"height_A": 1.18, "neighbours_A": {"Ni": [2.36, 2.74, 2.75, 2.86, 2.86], "Al": [2.41, 2.41, 2.44, 2.44, 2.59, 2.59]}, "next_atom_beyond_those_A": 3.1, "Voronoi_volume_A3": 12.6}, "nearest_atom_to_that_site_now_A": 2.19, "Pd_to_that_A": 3.66, "over_the_lowest_form_eV": {"r²SCAN": 0.46}}, {"form": "C", "Pd": {"height_A": 1.88, "neighbours_A": {"Al": [2.51, 2.51, 2.55, 2.55, 2.61, 2.61, 2.64, 2.64], "Ni": [2.74, 2.89, 2.89, 2.98, 2.99]}, "next_atom_beyond_those_A": 3.95, "Voronoi_volume_A3": 13.3, "from_the_nearest_Ni_site_A": 0.13}, "emptiest_Ni_site_before_it_was_emptied": {"height_A": 2.01, "neighbours_A": {"Al": [2.45, 2.45, 2.46, 2.46, 2.52, 2.52, 2.6, 2.6], "Ni": [2.75, 2.85, 2.86, 2.86, 2.96]}, "next_atom_beyond_those_A": 3.97, "Voronoi_volume_A3": 12.3}, "nearest_atom_to_that_site_now_A": 2.35, "Pd_to_that_A": 3.89, "over_the_lowest_form_eV": {"r²SCAN": 0.66}}, {"form": "D", "Pd": {"height_A": 1.92, "neighbours_A": {"Al": [2.51, 2.51, 2.56, 2.56, 2.61, 2.61, 2.64, 2.64], "Ni": [2.76, 2.88, 2.88, 2.94, 2.97]}, "next_atom_beyond_those_A": 3.94, "Voronoi_volume_A3": 13.3, "from_the_nearest_Ni_site_A": 0.11}, "emptiest_Ni_site_before_it_was_emptied": {"height_A": 0.0, "neighbours_A": {"Al": [2.55, 2.55, 2.55, 2.55, 2.56, 2.56, 2.56, 2.56], "Ni": [2.86, 2.86, 3.06, 3.06, 3.1, 3.1]}, "next_atom_beyond_those_A": 4.09, "Voronoi_volume_A3": 13.4}, "nearest_atom_to_that_site_now_A": 2.52, "Pd_to_that_A": 4.0, "over_the_lowest_form_eV": {"r²SCAN": 0.89}}, {"form": "E", "Pd": {"height_A": 1.33, "neighbours_A": {"Al": [2.44, 2.48, 2.57, 2.6, 2.66, 2.93], "Ni": [2.56, 2.61, 2.7, 2.72]}, "next_atom_beyond_those_A": 3.24, "Voronoi_volume_A3": 14.2, "from_the_nearest_Ni_site_A": 2.31}, "antisites": ["Al on Ni, 4.1 Å from the empty site", "Pd on Al, 2.4 Å from the empty site"], "element_of_the_empty_site": "Ni", "emptiest_Ni_site_before_it_was_emptied": {"height_A": 2.01, "neighbours_A": {"Al": [2.45, 2.45, 2.46, 2.46, 2.52, 2.52, 2.6, 2.6], "Ni": [2.75, 2.85, 2.86, 2.86, 2.96]}, "next_atom_beyond_those_A": 3.97, "Voronoi_volume_A3": 12.3}, "nearest_atom_to_that_site_now_A": 0.13, "Pd_to_that_A": 2.55, "host_atoms_well_off_their_sites": 1, "over_the_lowest_form_eV": {"r²SCAN": 1.56}}, {"form": "F", "Pd": {"height_A": 0.06, "neighbours_A": {"Al": [2.36, 2.37, 2.37, 2.38, 2.44, 2.44], "Ni": [2.4, 2.46, 2.83]}, "next_atom_beyond_those_A": 3.5, "Voronoi_volume_A3": 11.5, "from_the_nearest_Ni_site_A": 2.1}, "emptiest_Ni_site_before_it_was_emptied": {"height_A": 2.97, "neighbours_A": {"Al": [2.41, 2.41, 2.44, 2.44, 2.5, 2.5, 2.53, 2.53], "Ni": [2.76, 2.86, 2.86, 2.87, 2.96, 3.06]}, "next_atom_beyond_those_A": 3.98, "Voronoi_volume_A3": 11.7}, "nearest_atom_to_that_site_now_A": 2.21, "Pd_to_that_A": 3.53, "over_the_lowest_form_eV": {"r²SCAN": 2.48}}], "main_hops": [{"hop": 1, "between_forms": ["A", "B"], "atoms_that_move_A": [["Ni", 2.96], ["Pd", 1.08]], "Pd_at_the_top": {"height_A": 1.08, "neighbours_A": {"Ni": [2.39, 2.73, 2.8, 2.85], "Al": [2.46, 2.46, 2.54, 2.55, 2.58, 2.77]}, "next_atom_beyond_those_A": 3.08, "Voronoi_volume_A3": 13.6}, "top_over_its_two_ends_eV": {"r²SCAN": [1.9, 1.44]}, "top_over_the_lowest_form_eV": {"r²SCAN": 1.9}}, {"hop": 2, "between_forms": ["one that isn't listed", "one that isn't listed"], "atoms_that_move_A": [["Ni", 3.97]], "Ni_at_the_top": {"height_A": 0.01, "neighbours_A": {"Al": [2.19, 2.19, 2.19, 2.2]}, "next_atom_beyond_those_A": 2.58, "Voronoi_volume_A3": 14.2}, "top_over_the_lowest_form_eV": {"r²SCAN": 3.24}}, {"hop": 3, "between_forms": ["F", "E"], "atoms_that_move_A": [["Al", 2.47], ["Pd", 2.22]], "Pd_at_the_top": {"height_A": 0.33, "neighbours_A": {"Al": [2.28, 2.36, 2.48, 2.55, 2.55, 2.68], "Ni": [2.4, 2.62, 2.75]}, "next_atom_beyond_those_A": 3.53, "Voronoi_volume_A3": 13.5}, "top_over_its_two_ends_eV": {"r²SCAN": [0.77, 1.69]}, "top_over_the_lowest_form_eV": {"r²SCAN": 3.25}}, {"hop": 4, "between_forms": ["C", "D"], "atoms_that_move_A": [["Ni", 4.01]], "Ni_at_the_top": {"height_A": 0.05, "neighbours_A": {"Al": [2.17, 2.17, 2.21, 2.21]}, "next_atom_beyond_those_A": 2.6, "Voronoi_volume_A3": 14.2}, "top_over_its_two_ends_eV": {"r²SCAN": [2.65, 2.42]}, "top_over_the_lowest_form_eV": {"r²SCAN": 3.32}}], "lowest_route_along_[001]": {"hops_in_a_repeat": 5, "repeat_A": {"[001]": 2.86, "[1-30]": 0.0}, "highest_hop": 1, "migration_barrier_eV": {"r²SCAN": 1.9, "PBEsol": 1.87, "RPBE": 1.67}}, "lowest_route_along_[1-30]": {"hops_in_a_repeat": 20, "repeat_A": {"[001]": 2.86, "[1-30]": 9.06}, "highest_hop": 4, "migration_barrier_eV": {"r²SCAN": 3.32, "PBEsol": 3.29, "RPBE": 2.97}}}], "result": {"in the perfect crystal": {"migration_barrier_eV": {"r²SCAN": 2.74, "PBEsol": 2.59, "RPBE": 2.33}}, "along [001]": {"migration_barrier_eV": {"r²SCAN": 1.9, "PBEsol": 1.87, "RPBE": 1.67}}, "along [1-30]": {"migration_barrier_eV": {"r²SCAN": 3.32, "PBEsol": 3.29, "RPBE": 2.97}}, "segregation_energy_eV_negative_if_bound": {"r²SCAN": -0.76, "PBEsol": -0.77, "RPBE": -0.69}, "easiest_top_over_the_lowest_state_in_the_perfect_crystal_eV": {"r²SCAN": 1.14, "PBEsol": 1.11, "RPBE": 0.98}, "easiest_direction_less_the_perfect_crystal_eV": {"r²SCAN": -0.83, "PBEsol": -0.71, "RPBE": -0.66}, "agreement": "The methods agree on the sign. In r²SCAN, PBEsol and RPBE the migration barrier is lower along the boundary. They span 0.17 eV, or 20% of the largest.", "with_the_segregation_energy_counted": {"about": "That difference plus the segregation energy is the change in the activation energy of the flux that this defect carries, while it's dilute and in equilibrium with the perfect crystal. A strongly bound one soon fills its sites, and then gains less. Another defect may carry more.", "easiest_direction_less_the_perfect_crystal_eV": {"r²SCAN": -1.6, "PBEsol": -1.48, "RPBE": -1.35}, "agreement": "The methods agree on the sign. In r²SCAN, PBEsol and RPBE that flux has a lower activation energy along the boundary. They span 0.25 eV, or 16% of the largest."}, "log10_rates": {"about": "The common logarithm of (kT/h) exp(−E/kT), per second, with that migration barrier as E. The prefactor is assumed, and entropies and correlation are left out, so it may be off by a few powers of ten. It's for a defect that is already there.", "at_100_C": {"easiest direction": {"r²SCAN": -12.8, "PBEsol": -12.4, "RPBE": -9.7, "spread": 3.1}, "perfect crystal": {"r²SCAN": -24.1, "PBEsol": -22.1, "RPBE": -18.6, "spread": 5.5}}, "at_400_C": {"easiest direction": {"r²SCAN": -1.1, "PBEsol": -0.9, "RPBE": 0.6, "spread": 1.7}, "perfect crystal": {"r²SCAN": -7.4, "PBEsol": -6.2, "RPBE": -4.3, "spread": 3.1}}}}, "structures": {"of": "Pd in place of Ni, with one Ni vacancy, at the boundary, relaxed in r²SCAN", "cell_A": [[8.5913, 0.0, 0.0], [0.0, 9.056, 0.0], [0.0, 0.0, 26.1439]], "boundary_at_z_A": 13.07, "symbols": "Al Al Al Al Al Al Al Al Al Al Al Al Al Al Al Ni Ni Ni Ni Ni Ni Ni Ni Ni Al Al Al Al Al Al Al Al Al Al Al Al Al Al Al Al Al Al Al Al Al Al Al Al Al Al Al Al Al Al Al Al Al Al Al Al Al Al Al Al Al Al Al Al Al Al Al Al Al Al Al Al Al Al Al Al Al Al Al Al Al Al Al Al Al Al Al Al Al Ni Ni Ni Ni Ni Ni Ni Ni Ni Ni Ni Ni Ni Ni Ni Ni Ni Ni Ni Ni Ni Ni Ni Ni Ni Ni Ni Ni Ni Ni Ni Ni Ni Ni Ni Ni Ni Ni Ni Ni Ni Ni Ni Ni Ni Ni Ni Ni Ni Ni Ni Ni Ni Ni Ni Ni Ni Ni Ni Ni Ni Ni Ni Ni Ni Ni Ni Ni Ni Ni Ni Ni Ni Pd", "lowest_form_A": [[1.43, 5.4, 0.0], [1.43, 2.71, 1.27], [1.43, 0.0, 1.85], [1.43, 0.0, 24.29], [1.43, 2.71, 24.87], [4.3, 5.4, 0.0], [4.3, 2.71, 1.27], [4.3, 0.0, 1.85], [4.3, 0.0, 24.29], [4.3, 2.71, 24.87], [7.16, 5.4, 0.0], [7.16, 2.71, 1.27], [7.16, 0.0, 1.85], [7.16, 0.0, 24.29], [7.16, 2.71, 24.87], [0.0, 1.01, 0.0], [0.0, 7.2, 1.18], [0.0, 7.2, 24.96], [2.86, 1.01, 0.0], [2.86, 7.2, 1.18], [2.86, 7.2, 24.96], [5.73, 1.01, 0.0], [5.73, 7.2, 1.18], [5.73, 7.2, 24.96], [1.43, 6.34, 2.92], [1.43, 3.62, 3.86], [1.44, 0.9, 4.74], [1.44, 7.27, 5.6], [1.43, 4.52, 6.56], [1.44, 1.79, 7.5], [1.44, 8.16, 8.34], [1.43, 5.44, 9.23], [1.4, 2.68, 10.25], [1.4, 9.1, 11.28], [1.45, 6.35, 11.8], [1.47, 3.74, 13.08], [1.45, 6.35, 14.35], [1.4, 9.11, 14.86], [1.4, 2.69, 15.9], [1.43, 5.45, 16.92], [1.44, 8.16, 17.81], [1.44, 1.79, 18.65], [1.43, 4.53, 19.58], [1.44, 7.27, 20.55], [1.44, 0.9, 21.4], [1.43, 3.62, 22.28], [1.43, 6.34, 23.22], [4.3, 6.34, 2.92], [4.3, 3.62, 3.86], [4.3, 0.89, 4.75], [4.3, 7.27, 5.6], [4.3, 4.52, 6.56], [4.3, 1.79, 7.51], [4.3, 8.18, 8.35], [4.3, 5.44, 9.23], [4.3, 2.71, 10.17], [4.3, 9.05, 11.22], [4.3, 6.34, 11.8], [4.3, 3.69, 13.07], [4.3, 6.34, 14.35], [4.3, 9.06, 14.92], [4.3, 2.72, 15.98], [4.3, 5.45, 16.91], [4.3, 8.18, 17.79], [4.3, 1.79, 18.63], [4.3, 4.53, 19.59], [4.3, 7.27, 20.55], [4.3, 0.9, 21.4], [4.3, 3.62, 22.28], [4.3, 6.34, 23.22], [7.16, 6.34, 2.92], [7.16, 3.62, 3.86], [7.16, 0.9, 4.74], [7.16, 7.27, 5.6], [7.17, 4.52, 6.56], [7.16, 1.79, 7.5], [7.16, 8.16, 8.34], [7.17, 5.44, 9.23], [7.2, 2.68, 10.25], [7.2, 9.1, 11.28], [7.15, 6.35, 11.8], [7.13, 3.74, 13.08], [7.15, 6.35, 14.35], [7.2, 9.11, 14.86], [7.2, 2.69, 15.9], [7.16, 5.45, 16.92], [7.16, 8.16, 17.81], [7.16, 1.79, 18.65], [7.17, 4.53, 19.58], [7.16, 7.27, 20.55], [7.16, 0.9, 21.4], [7.16, 3.62, 22.28], [7.16, 6.34, 23.22], [0.0, 4.57, 2.01], [0.0, 1.77, 2.97], [0.0, 8.18, 3.75], [0.0, 5.44, 4.74], [0.0, 2.7, 5.7], [0.0, 0.0, 6.54], [0.0, 6.36, 7.4], [0.0, 3.58, 8.41], [0.0, 0.86, 9.3], [0.0, 7.34, 10.13], [0.0, 4.51, 11.05], [0.0, 7.92, 13.07], [0.0, 4.52, 15.11], [0.0, 7.34, 16.01], [0.0, 0.86, 16.84], [0.0, 3.59, 17.74], [0.0, 6.37, 18.75], [0.0, 0.01, 19.61], [0.0, 2.7, 20.45], [0.0, 5.44, 21.41], [0.0, 8.18, 22.39], [0.0, 1.77, 23.17], [0.0, 4.57, 24.13], [2.86, 4.57, 2.02], [2.86, 1.77, 2.97], [2.87, 8.18, 3.74], [2.86, 5.44, 4.74], [2.87, 2.7, 5.7], [2.87, 0.0, 6.55], [2.87, 6.36, 7.4], [2.86, 3.61, 8.38], [2.83, 0.89, 9.37], [2.86, 7.3, 10.12], [2.85, 4.48, 11.06], [2.89, 1.86, 11.91], [2.88, 8.06, 13.07], [2.89, 1.87, 14.24], [2.85, 4.49, 15.09], [2.86, 7.31, 16.02], [2.83, 0.89, 16.77], [2.86, 3.62, 17.77], [2.87, 6.36, 18.74], [2.87, 0.01, 19.6], [2.87, 2.7, 20.45], [2.86, 5.44, 21.4], [2.87, 8.18, 22.41], [2.86, 1.77, 23.17], [2.86, 4.57, 24.13], [5.73, 4.57, 2.02], [5.73, 1.77, 2.97], [5.73, 8.18, 3.74], [5.73, 5.44, 4.74], [5.73, 2.7, 5.7], [5.72, 0.0, 6.55], [5.73, 6.36, 7.4], [5.74, 3.61, 8.38], [5.76, 0.89, 9.38], [5.74, 7.31, 10.12], [5.75, 4.48, 11.06], [5.71, 1.86, 11.91], [5.72, 8.06, 13.07], [5.71, 1.87, 14.24], [5.75, 4.48, 15.09], [5.74, 7.31, 16.02], [5.77, 0.89, 16.77], [5.74, 3.62, 17.77], [5.73, 6.36, 18.74], [5.72, 0.01, 19.6], [5.73, 2.7, 20.45], [5.73, 5.44, 21.4], [5.73, 8.18, 22.41], [5.73, 1.77, 23.17], [5.73, 4.57, 24.13], [0.0, 1.58, 13.05]], "top_of_the_easiest_route_A": [[1.43, 5.4, 0.0], [1.43, 2.71, 1.27], [1.43, 0.0, 1.85], [1.43, 0.0, 24.29], [1.43, 2.71, 24.87], [4.3, 5.4, 0.0], [4.3, 2.71, 1.27], [4.3, 0.0, 1.85], [4.3, 0.0, 24.29], [4.3, 2.71, 24.87], [7.16, 5.4, 0.0], [7.16, 2.71, 1.27], [7.16, 0.0, 1.85], [7.16, 0.0, 24.29], [7.16, 2.71, 24.87], [0.0, 1.01, 0.0], [0.0, 7.2, 1.18], [0.0, 7.2, 24.96], [2.86, 1.01, 0.0], [2.86, 7.2, 1.18], [2.86, 7.2, 24.96], [5.73, 1.01, 0.0], [5.73, 7.2, 1.18], [5.73, 7.2, 24.96], [1.42, 6.35, 2.92], [1.42, 3.63, 3.85], [1.41, 0.9, 4.74], [1.41, 7.28, 5.59], [1.41, 4.54, 6.54], [1.41, 1.8, 7.49], [1.4, 8.19, 8.34], [1.4, 5.46, 9.23], [1.42, 2.73, 10.22], [1.42, 9.1, 11.27], [1.4, 6.37, 11.81], [1.46, 3.8, 13.1], [1.47, 6.31, 14.37], [1.52, 8.81, 15.18], [1.5, 2.67, 15.92], [1.47, 5.4, 16.96], [1.46, 8.12, 17.86], [1.46, 1.76, 18.66], [1.46, 4.49, 19.59], [1.46, 7.24, 20.56], [1.45, 0.88, 21.42], [1.45, 3.61, 22.29], [1.44, 6.33, 23.23], [4.29, 6.35, 2.92], [4.28, 3.63, 3.85], [4.28, 0.9, 4.74], [4.28, 7.28, 5.59], [4.26, 4.55, 6.54], [4.26, 1.8, 7.48], [4.26, 8.18, 8.33], [4.25, 5.46, 9.22], [4.23, 2.74, 10.18], [4.25, 9.09, 11.25], [4.26, 6.39, 11.81], [4.29, 3.7, 13.09], [4.36, 6.35, 14.36], [4.3, 9.07, 14.92], [4.31, 2.67, 15.93], [4.37, 5.4, 16.95], [4.36, 8.15, 17.85], [4.35, 1.76, 18.66], [4.33, 4.49, 19.6], [4.32, 7.25, 20.57], [4.32, 0.88, 21.42], [4.31, 3.61, 22.29], [4.3, 6.33, 23.23], [7.15, 6.34, 2.92], [7.14, 3.63, 3.86], [7.14, 0.9, 4.74], [7.14, 7.28, 5.59], [7.14, 4.54, 6.55], [7.13, 1.81, 7.48], [7.13, 8.18, 8.34], [7.13, 5.47, 9.22], [7.07, 2.77, 10.09], [7.07, 9.03, 11.18], [7.12, 6.39, 11.8], [7.1, 3.8, 13.09], [7.19, 6.35, 14.36], [7.27, 9.09, 14.89], [7.25, 2.67, 15.91], [7.17, 5.4, 16.94], [7.18, 8.16, 17.84], [7.19, 1.76, 18.65], [7.19, 4.49, 19.6], [7.18, 7.25, 20.57], [7.18, 0.88, 21.42], [7.18, 3.61, 22.29], [7.17, 6.33, 23.23], [-0.01, 4.57, 2.01], [-0.01, 1.77, 2.97], [-0.01, 8.18, 3.74], [-0.02, 5.45, 4.73], [-0.02, 2.71, 5.68], [-0.02, 0.02, 6.53], [-0.02, 6.38, 7.4], [-0.01, 3.62, 8.37], [-0.03, 0.9, 9.32], [-0.02, 7.34, 10.12], [-0.04, 4.53, 11.05], [0.04, 8.04, 13.1], [0.03, 4.51, 15.13], [-0.02, 7.22, 16.1], [0.04, 0.85, 16.81], [0.03, 3.55, 17.75], [0.02, 6.33, 18.77], [0.02, -0.02, 19.64], [0.02, 2.67, 20.46], [0.02, 5.42, 21.41], [0.01, 8.17, 22.41], [0.01, 1.76, 23.18], [0.01, 4.57, 24.13], [2.86, 4.57, 2.01], [2.86, 1.77, 2.96], [2.85, 8.18, 3.74], [2.84, 5.45, 4.72], [2.84, 2.71, 5.68], [2.84, 0.01, 6.52], [2.83, 6.38, 7.39], [2.83, 3.63, 8.37], [2.82, 0.9, 9.35], [2.83, 7.34, 10.12], [2.84, 4.51, 11.08], [2.86, 1.9, 12.08], [2.83, 8.06, 13.11], [1.16, 1.49, 13.9], [2.93, 4.53, 15.16], [2.98, 7.2, 16.12], [2.94, 0.84, 16.87], [2.9, 3.55, 17.76], [2.91, 6.33, 18.77], [2.9, -0.02, 19.64], [2.89, 2.68, 20.46], [2.88, 5.42, 21.4], [2.88, 8.17, 22.4], [2.87, 1.76, 23.18], [2.87, 4.57, 24.13], [5.72, 4.57, 2.01], [5.72, 1.77, 2.97], [5.72, 8.18, 3.74], [5.71, 5.45, 4.73], [5.7, 2.72, 5.68], [5.7, 0.02, 6.54], [5.7, 6.37, 7.4], [5.67, 3.65, 8.34], [5.67, 0.9, 9.33], [5.68, 7.3, 10.1], [5.68, 4.54, 11.04], [5.65, 1.91, 11.88], [5.73, 8.11, 13.12], [5.77, 1.84, 14.2], [5.76, 4.43, 15.08], [5.78, 7.29, 16.06], [5.77, 0.88, 16.75], [5.77, 3.56, 17.77], [5.77, 6.33, 18.78], [5.76, -0.02, 19.65], [5.76, 2.67, 20.47], [5.75, 5.41, 21.41], [5.74, 8.17, 22.42], [5.74, 1.77, 23.18], [5.73, 4.57, 24.13], [-0.22, 1.9, 11.99]]}, "notes_on_the_results": {"doubts": ["For Pd in place of Ni, with one Ni vacancy, at the boundary: its route along [1-30] passes a form with an atom on another element's site, and such routes weren't sought systematically."]}, "run_times": ["search for forms and paths on the learned potential PET-MAD (167 atoms): 2,603 s on 16 vCPUs (Intel Xeon).", "r²SCAN relaxations of forms, paths and saddles in the DFT code, 13 runs (167 atoms): 9 to 92 s each on one H100.", "force constants on the learned potential PET-MAD, from which DFT's optimiser starts, 10 runs (167 atoms): 39 to 227 s each on 8 vCPUs (AMD EPYC, Intel Xeon).", "search for forms and paths on the learned potential PET-MAD, 10 runs (127 to 167 atoms): 3 to 924 s each on 8 vCPUs (AMD EPYC, Intel Xeon).", "r²SCAN single point, with a search for lower electronic states, in the DFT code, 14 runs (127 to 167 atoms): 34 to 69 s each on one H100.", "PBEsol stresses of the perfect crystal, for its lattice, in the DFT code (2 atoms): 5 s on 16 vCPUs (AMD EPYC).", "PBEsol single point, with a search for lower electronic states, in the DFT code, 6 runs (127 to 167 atoms): 18 to 27 s each on one H100.", "RPBE stresses of the perfect crystal, for its lattice, in the DFT code (2 atoms): 7 s on 16 vCPUs (AMD EPYC).", "RPBE single point, with a search for lower electronic states, in the DFT code, 7 runs (127 to 167 atoms): 18 to 29 s each on one H100.", "r²SCAN single point, with a search for lower electronic states, in the DFT code, 2 runs (128 to 168 atoms): 32 to 44 s each on one H200.", "PBEsol single point, with a search for lower electronic states, in the DFT code, 2 runs (128 to 168 atoms): 24 to 25 s each on one H200.", "RPBE single point, with a search for lower electronic states, in the DFT code (168 atoms): 22 s on one H200.", "r²SCAN relaxations of forms, paths and saddles in the DFT code, 5 runs (127 atoms): 207 to 556 s each on 8 vCPUs (AMD EPYC 9755)."]}